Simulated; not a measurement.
{"formula": "Fr3Rb2Br5", "space_group": "C2/m", "property": "Bader charges", "method": {"name": "r²SCAN+rVV10, with Bader's analysis of the density", "program": "our DFT code", "known_error": "In our tests on over 100 crystals, our DFT code's and VASP's mean charges of an element differed by 0.01 e in the median, and by about 0.3 e at most, in perchlorates, where our DFT code's match a calculation with all the electrons."}, "notes": ["A Bader charge is not an oxidation state: in a salt it's usually smaller, and in an alloy it also counts how the atoms share the space.", "Our own script averages the atoms' charges, and gives any maximum of the density on a bond between two like atoms of a non-metal or metalloid to those atoms.", "The values leave out spin–orbit coupling.", "The remaining notes are on the crystal's structure and ground state.", "Nearly all the compounds of Fr from which the hull is built are copies of like elements' compounds, so a missing competing phase is likelier than usual.", "The gap of a halide in r²SCAN+rVV10 is typically 25 to 35% too narrow, by our tests.", "With spin–orbit coupling a gap in r²SCAN+rVV10 is usually too narrow, so it needn't be nearer the real one than the gap without."], "structure": {"cell": {"a": 16.715, "b": 5.045, "c": 12.509, "beta": 119.87}, "sites": [["Fr", "2a", 0, 0, 0], ["Fr", "4i", 0.2092, 0, 0.7967], ["Rb", "4i", 0.4021, 0, 0.5926], ["Br", "2c", 0, 0, 0.5], ["Br", "4i", 0.1939, 0, 0.3195], ["Br", "4i", 0.4053, 0, 0.1162]], "relaxed_in": "r²SCAN+rVV10", "starting_structure": "a guess, made by putting other elements into another crystal's structure, with its cell estimated from like compounds, by learned potentials and a fit to DFT's volumes"}, "values": {"mean_charges_e": {"Fr": 0.84, "Rb": 0.85, "Br": -0.84}, "mean_basin_volumes_Å3": {"Fr": 45.7, "Rb": 30.5, "Br": 48.6}}, "ground_state": {"method": "r²SCAN+rVV10", "program": "our DFT code", "energy_above_hull_meV_per_atom": 41, "magnetic_order": "none"}, "notes_on_the_results": {"notes": ["The basins leave out 4% of the cell, where the density is under 0.001 electrons per bohr³."]}, "run_times": {"this_property": ["Our DFT code, r²SCAN+rVV10 single point with Bader charges (10 atoms, 108 k-points): 18 s on 16 vCPUs (Intel Xeon)."]}}